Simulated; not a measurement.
{"formula": "Fr2Ga2As2O7", "space_group": "Imm2", "property": "Bader charges", "method": {"name": "r²SCAN, with Bader's analysis of the density", "program": "our DFT code", "known_error": "In our tests on over 100 crystals, our DFT code's and VASP's mean charges of an element differed by 0.01 e in the median, and by about 0.3 e at most, in perchlorates, where our DFT code's match a calculation with all the electrons."}, "notes": ["Sites are numbered by element in the order of the structure's list, and are given only where an element's atoms differ by 0.05 e or more.", "A Bader charge is not an oxidation state: in a salt it's usually smaller, and in an alloy it also counts how the atoms share the space.", "Our own script averages the atoms' charges, and gives any maximum of the density on a bond between two like atoms of a non-metal or metalloid to those atoms.", "The values leave out spin–orbit coupling.", "The remaining notes are on the crystal's structure and ground state.", "Nearly all the compounds of Fr from which the hull is built are copies of like elements' compounds, so a missing competing phase is likelier than usual.", "The gap in r²SCAN is typically 20 to 30% too narrow, by our tests."], "values": {"mean_charges_e": {"Fr": 0.89, "Ga": 1.95, "As": 1.73, "O": -1.31}, "charges_of_unlike_sites_e": {"O1": -1.36, "O2": -1.29, "O3": -1.3}, "mean_basin_volumes_Å3": {"Fr": 41.1, "Ga": 9.0, "As": 20.4, "O": 16.9}}, "structure": {"cell": {"a": 5.577, "b": 10.376, "c": 9.023}, "sites": [["Fr", "2a", 0, 0, 0], ["Fr", "2b", 0, 0.5, 0.1458], ["Ga", "4d", 0, 0.1616, 0.4073], ["As", "4d", 0, 0.294, 0.7292], ["O", "2a", 0, 0, 0.334], ["O", "4d", 0, 0.1574, 0.6121], ["O", "8e", 0.2382, 0.2426, 0.8453]], "relaxed_in": "r²SCAN", "starting_structure": "a guess, made by putting other elements into another crystal's structure, with its cell estimated from like compounds, by learned potentials and a fit to DFT's volumes"}, "ground_state": {"method": "r²SCAN", "program": "our DFT code", "energy_above_hull_meV_per_atom": 0, "magnetic_order": "none"}, "run_times": {"this_property": ["Our DFT code, r²SCAN single point with Bader charges (13 atoms, 160 k-points): 65 s on 4 vCPUs (Intel Xeon)."]}}